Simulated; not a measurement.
{"material": "P4/nmm LaOCl(001) on P4₂/mnm ZnSb₂O₆(100)", "family": "junctions of semiconductors and insulators", "design": {"substrate": "ZnSb2O6", "film": "LaOCl", "fit": 1}, "method": "One abrupt interface between two stoichiometric slabs in vacuum, at 0 K, with the film strained to the substrate. Indices are on the axes of each space group's standard setting. Each crystal was relaxed beforehand in r²SCAN+rVV10 in VASP. The learned potential PET-MAD ranked its faces and endings, and with D3 chose the arrangement, and but for magnetic metals and some other magnets set the film's thinning and inner displacements and each slab's far face, which DFT holds as they are. r²SCAN+rVV10 in our DFT code (PAW, 480 eV, dipole correction) relaxed up to 6 Å on each side of the interface, and the same atoms of each slab alone, for up to three pairs of endings. The values are those of the pair with the highest work of separation less the cost of its two cuts, which is the potential's less what the bare slabs gain in DFT. Band edges are those of the unstrained bulk crystals in HSE06, plus any spin–orbit shift from r²SCAN in VASP, lined up by the atoms' potentials in each slab's middle, and followed to the interface along any field there.", "check_against_measurements": {"summary": "The valence offsets were compared with published measurements on 103 pairs, whatever face was measured, and the conduction offsets on 40, many of them derived from measured gaps. They were 0.91 and 0.93 eV off (root mean square). Half of the valence offsets were within 0.38 eV, but 19 missed by over 1 eV, and the worst by 3.9 eV. Sorted afterwards, those with a face that is said to be made neutral by a partly filled plane, or with a warning of a field, did no better than predicting no change, and those with a gap of over 6 eV were about 1.2 eV off. The work and the dipole are unchecked. About a fifth of the library was added after this comparison: most of its magnets, ordered alloys and semimetals, every crystal of over 24 atoms, and those with Pr, Nd or a noble gas.", "properties": {"valence offset": {"bar": "missed, with a mean error in a change of 0.92 eV, against a bar of 0.35 and 1.76 for predicting no change", "least_change_taken_as_resolved": "0.95 eV"}, "conduction offset": {"bar": "missed, with a mean error in a change of 0.70 eV, against a bar of 0.35 and 1.42 for predicting no change", "least_change_taken_as_resolved": "0.95 eV"}}}, "warnings": ["Nothing tests how far the two crystals would react in time, or whether this interface could be grown. Other faces, endings or oxygen contents can give very different values."], "caution": "Some of these results are doubtful; see the notes after them.", "substrate": {"formula": "ZnSb2O6", "space_group": "P4_2/mnm", "lattice_lengths_A": [4.668, 4.668, 9.299], "face": "(100)", "cells_in_the_ending": 1, "outer_planes_before_relaxing": "O₃, ZnSb₂ at 0.9 Å, O₃ at 1.8 Å, O₃ at 2.3 Å", "on_the_relaxed_bare_face": "each element's outermost atom lies at a depth of 0.0 Å for O, 0.8 Å for Zn and 1.1 Å for Sb", "hse06_gap_eV": 2.81, "r2scan_rvv10_gap_without_spin_orbit_coupling_eV": 1.65, "spin_orbit_coupling_included": true, "bare_ionisation_energy_eV": 9.42, "bare_electron_affinity_eV": 6.61}, "film": {"formula": "LaOCl", "space_group": "P4/nmm", "lattice_lengths_A": [4.099, 4.099, 6.889], "face": "(001)", "cells_in_the_ending": 1, "outer_planes_before_relaxing": "Cl, La at 1.3 Å, O₂ at 2.5 Å", "on_the_relaxed_bare_face": "each element's outermost atom lies at a depth of 0.0 Å for Cl, 1.4 Å for La and 2.6 Å for O", "note": "The lattice lengths are the unstrained crystal's, and the bare levels the strained film's.", "hse06_gap_eV": 5.6, "r2scan_rvv10_gap_without_spin_orbit_coupling_eV": 4.47, "spin_orbit_coupling_included": true, "bare_ionisation_energy_eV": 8.03, "bare_electron_affinity_eV": 2.43}, "fit": "5 cells of LaOCl(001) on 2 of ZnSb₂O₆(100), with [2-10] along [001], in 86.8 Å² and 234 atoms; the film is strained by +1.8% and +1.5% in the plane and −1.7% along its normal", "values": {"valence_offset_eV": 1.03, "conduction_offset_eV": 3.82, "work_of_separation_J_per_m2": 0.53, "shortest_distance_across_A": 2.3, "interface_dipole_eV": -0.35, "alignment": "staggered (type II), with the lower conduction edge in ZnSb₂O₆ and the higher valence edge in LaOCl"}, "standard_errors": {}, "definitions": {"valence_offset_eV": "The film's valence edge less the substrate's.", "conduction_offset_eV": "The film's conduction edge less the substrate's.", "work_of_separation_J_per_m2": "The energy to part the interface into two relaxed slabs, with the film still strained.", "shortest_distance_across_A": "The shortest distance between an atom of the substrate and one of the film.", "interface_dipole_eV": "How far joining raises the film's levels against the substrate's, from where a common vacuum level puts them."}, "search": ["the learned potential PET-MAD, with D3's dispersion, relaxed 32 placings, and has a work of separation of 0.69 J/m² for this one", "ZnSb₂O₆ ends, before relaxing and in one cell of its face, in O₃, ZnSb₂ at 0.9 Å, O₃ at 1.8 Å, O₃ at 2.3 Å", "LaOCl ends, before relaxing and in one cell of its face, in Cl, La at 1.3 Å, O₂ at 2.5 Å"], "other_endings": [], "bonding": "shortest distance across 2.30 Å (La–O, the film's atom first); contacts within 1.17 times their covalent radii and 0.7 Å of both atoms' shortest: La–O 5.8 per nm² at 2.30–2.90 Å, Cl–Sb 3.5 per nm² at 2.59–2.66 Å", "structure": {"cell_A": [[0.0, 9.299, 0.0], [-9.335, 0.0, 0.0], [0.0, 0.0, 51.84]], "symbols": "O O O Zn Sb Sb O O O O O O Zn Sb Sb O O O O O O Zn Sb Sb O O O O O O Zn Sb Sb O O O O O O Zn Sb Sb O O O O O O Zn Sb Sb O O O O O O Zn Sb Sb O O O O O O Zn Sb Sb O O O O O O Zn Sb Sb O O O O O O Zn Sb Sb O O O O O O Zn Sb Sb O O O O O O Zn Sb Sb O O O O O O Zn Sb Sb O O O O O O Zn Sb Sb O O O O O O Zn Sb Sb O O O O O O Zn Sb Sb O O O Cl La O O La Cl Cl La O O La Cl Cl La O O La Cl Cl La O O La Cl Cl La O O La Cl Cl La O O La Cl Cl La O O La Cl Cl La O O La Cl Cl La O O La Cl Cl La O O La Cl Cl La O O La Cl Cl La O O La Cl Cl La O O La Cl Cl La O O La Cl Cl La O O La Cl", "substrate_atoms": 144, "positions_from_the_learned_potential_A": [[-1.72, 6.35, 6.65], [-1.72, 2.95, 6.65], [-1.56, 0.0, 6.81], [-2.1, 4.65, 7.49], [-2.28, 1.57, 7.8], [-2.28, 7.73, 7.8], [-3.38, 9.3, 8.52], [-3.43, 3.0, 8.59], [-3.43, 6.3, 8.59], [-1.0, 7.72, 9.27], [-1.0, 1.58, 9.26], [-0.96, 4.65, 9.22], [-4.64, 0.0, 10.15], [-4.68, 6.2, 10.1], [-4.68, 3.1, 10.1], [-3.78, 4.65, 10.97], [-3.72, 1.61, 11.02], [-3.72, 7.69, 11.02], [-1.4, 6.25, 11.53], [-1.4, 3.05, 11.53], [-1.44, 0.0, 11.58], [-2.33, 4.65, 12.45], [-2.33, 1.56, 12.45], [-2.33, 7.74, 12.45], [-3.22, 0.0, 13.34], [-3.26, 3.04, 13.38], [-3.26, 6.26, 13.38], [-0.93, 7.69, 13.86], [-0.93, 1.61, 13.86], [-0.88, 4.65, 13.9], [-4.67, 0.0, 14.79], [-4.67, 6.21, 14.79], [-4.67, 3.09, 14.79], [-3.78, 4.65, 15.67], [-3.74, 1.61, 15.72], [-3.74, 7.69, 15.72], [-1.4, 6.26, 16.19], [-1.4, 3.04, 16.19], [-1.45, 0.0, 16.23], [-2.33, 4.65, 17.12], [-2.33, 1.56, 17.12], [-2.33, 7.74, 17.12], [-3.22, 0.0, 18.0], [-3.26, 3.04, 18.05], [-3.26, 6.26, 18.05], [-0.93, 7.69, 18.52], [-0.93, 1.61, 18.52], [-0.88, 4.65, 18.57], [-4.67, 0.0, 19.45], [-4.67, 6.21, 19.45], [-4.67, 3.09, 19.45], [-3.78, 4.64, 20.35], [-3.74, 1.61, 20.41], [-3.75, 7.73, 20.36], [-1.4, 6.25, 20.85], [-1.37, 3.03, 20.93], [-1.42, 0.0, 20.94], [-2.29, 4.63, 21.75], [-2.32, 1.54, 21.81], [-2.35, 7.74, 21.73], [-3.22, 9.28, 22.71], [-3.23, 2.99, 22.76], [-3.33, 6.23, 22.54], [-1.11, 7.62, 23.24], [-0.93, 1.58, 23.31], [-0.92, 4.73, 23.33], [-4.51, 9.23, 24.27], [-4.58, 6.16, 23.98], [-4.62, 3.07, 24.15], [-3.56, 4.65, 24.75], [-4.35, 1.61, 25.36], [-4.01, 7.45, 25.24], [-6.39, 6.35, 6.65], [-6.39, 2.95, 6.65], [-6.22, 0.0, 6.81], [-6.76, 4.65, 7.49], [-6.95, 1.57, 7.8], [-6.95, 7.73, 7.8], [-8.05, 9.3, 8.52], [-8.09, 3.0, 8.59], [-8.09, 6.3, 8.59], [-5.67, 7.72, 9.27], [-5.67, 1.58, 9.26], [-5.62, 4.65, 9.22], [-9.3, 0.0, 10.15], [-0.02, 6.2, 10.1], [-0.02, 3.1, 10.1], [-8.45, 4.65, 10.97], [-8.39, 1.61, 11.02], [-8.39, 7.69, 11.02], [-6.06, 6.25, 11.53], [-6.06, 3.05, 11.53], [-6.11, 0.0, 11.58], [-7.0, 4.65, 12.45], [-7.0, 1.56, 12.45], [-7.0, 7.74, 12.45], [-7.89, 0.0, 13.34], [-7.93, 3.04, 13.38], [-7.93, 6.26, 13.38], [-5.6, 7.69, 13.86], [-5.6, 1.61, 13.86], [-5.55, 4.65, 13.9], [0.0, 0.0, 14.79], [0.0, 6.21, 14.79], [0.0, 3.09, 14.79], [-8.45, 4.65, 15.67], [-8.41, 1.61, 15.72], [-8.41, 7.69, 15.72], [-6.07, 6.26, 16.19], [-6.07, 3.04, 16.19], [-6.12, 0.0, 16.23], [-7.0, 4.65, 17.12], [-7.0, 1.56, 17.12], [-7.0, 7.74, 17.12], [-7.89, 0.0, 18.0], [-7.93, 3.04, 18.05], [-7.93, 6.26, 18.05], [-5.6, 7.69, 18.52], [-5.6, 1.61, 18.52], [-5.55, 4.65, 18.57], [0.0, 0.0, 19.45], [0.0, 6.21, 19.45], [0.0, 3.09, 19.45], [-8.47, 4.65, 20.38], [-8.42, 1.61, 20.42], [-8.41, 7.69, 20.41], [-6.04, 6.25, 20.93], [-6.09, 3.08, 20.9], [-6.11, 0.02, 20.93], [-7.06, 4.66, 21.81], [-7.01, 1.58, 21.81], [-7.0, 7.76, 21.8], [-7.91, 0.01, 22.69], [-7.98, 3.04, 22.82], [-7.95, 6.32, 22.79], [-5.66, 7.7, 23.29], [-5.65, 1.63, 23.22], [-5.72, 4.63, 23.41], [-0.1, 9.24, 23.96], [-9.33, 6.27, 24.21], [-0.04, 3.18, 24.22], [-8.37, 4.75, 25.09], [-1.18, 2.93, 25.69], [-8.94, 7.84, 25.23], [-7.69, 4.87, 45.19], [-6.76, 7.66, 43.8], [-8.62, 6.73, 42.62], [-5.82, 5.8, 42.62], [-7.69, 4.87, 41.44], [-6.76, 7.66, 40.1], [-7.69, 4.87, 38.32], [-6.76, 7.66, 37.0], [-8.63, 6.73, 35.83], [-5.83, 5.8, 35.82], [-7.7, 4.87, 34.64], [-6.76, 7.66, 33.33], [-7.69, 4.87, 31.55], [-6.72, 7.66, 30.14], [-8.65, 6.72, 29.04], [-5.85, 5.79, 29.06], [-7.8, 4.91, 27.82], [-6.59, 7.61, 26.7], [-3.96, 6.73, 45.19], [-3.02, 0.22, 43.8], [-4.89, 8.59, 42.62], [-2.09, 7.66, 42.62], [-3.96, 6.73, 41.44], [-3.03, 0.22, 40.1], [-3.96, 6.73, 38.32], [-3.03, 0.22, 37.0], [-4.9, 8.59, 35.83], [-2.1, 7.66, 35.82], [-3.96, 6.73, 34.64], [-3.03, 0.22, 33.33], [-3.96, 6.73, 31.55], [-2.94, 0.22, 30.13], [-4.82, 8.61, 29.04], [-2.05, 7.62, 29.08], [-3.94, 6.8, 27.78], [-2.58, 0.08, 26.66], [-5.83, 1.15, 45.19], [-4.89, 3.94, 43.8], [-6.76, 3.01, 42.62], [-3.96, 2.08, 42.62], [-5.83, 1.15, 41.44], [-4.89, 3.94, 40.1], [-5.83, 1.15, 38.32], [-4.89, 3.94, 37.0], [-6.76, 3.01, 35.83], [-3.96, 2.08, 35.82], [-5.83, 1.15, 34.64], [-4.89, 3.94, 33.33], [-5.83, 1.15, 31.55], [-4.93, 3.96, 30.13], [-6.82, 2.98, 28.99], [-3.98, 2.08, 28.97], [-5.75, 1.15, 27.79], [-5.45, 3.99, 26.57], [-2.09, 3.01, 45.19], [-1.16, 5.8, 43.8], [-3.02, 4.87, 42.62], [-0.22, 3.94, 42.62], [-2.09, 3.01, 41.44], [-1.16, 5.8, 40.1], [-2.09, 3.01, 38.32], [-1.16, 5.8, 37.0], [-3.03, 4.87, 35.83], [-0.23, 3.94, 35.82], [-2.09, 3.01, 34.64], [-1.16, 5.8, 33.33], [-2.09, 3.01, 31.55], [-1.21, 5.77, 30.17], [-3.07, 4.87, 28.96], [-0.25, 3.93, 28.94], [-2.11, 2.98, 27.73], [-1.36, 5.91, 26.5], [-0.23, 8.59, 45.19], [-8.63, 2.08, 43.8], [-1.16, 1.15, 42.62], [-7.69, 0.22, 42.62], [-0.23, 8.59, 41.44], [-8.63, 2.08, 40.1], [-0.23, 8.59, 38.32], [-8.63, 2.08, 37.0], [-1.16, 1.15, 35.83], [-7.7, 0.22, 35.82], [-0.23, 8.59, 34.64], [-8.63, 2.08, 33.33], [-0.23, 8.59, 31.55], [-8.61, 2.07, 30.17], [-1.06, 1.16, 28.99], [-7.65, 0.23, 28.97], [-0.12, 8.53, 27.77], [-7.96, 1.49, 25.66]], "relaxed_positions_A": [[-1.72, 6.35, 6.65], [-1.72, 2.95, 6.65], [-1.56, 0.0, 6.81], [-2.1, 4.65, 7.49], [-2.28, 1.57, 7.8], [-2.28, 7.73, 7.8], [-3.38, 9.3, 8.52], [-3.43, 3.0, 8.59], [-3.43, 6.3, 8.59], [-1.0, 7.72, 9.27], [-1.0, 1.58, 9.26], [-0.96, 4.65, 9.22], [-4.64, 0.0, 10.15], [-4.68, 6.2, 10.1], [-4.68, 3.1, 10.1], [-3.78, 4.65, 10.97], [-3.72, 1.61, 11.02], [-3.72, 7.69, 11.02], [-1.4, 6.25, 11.53], [-1.4, 3.05, 11.53], [-1.44, 0.0, 11.58], [-2.33, 4.65, 12.45], [-2.33, 1.56, 12.45], [-2.33, 7.74, 12.45], [-3.22, 0.0, 13.34], [-3.26, 3.04, 13.38], [-3.26, 6.26, 13.38], [-0.93, 7.69, 13.86], [-0.93, 1.61, 13.86], [-0.88, 4.65, 13.9], [-4.67, 0.0, 14.79], [-4.67, 6.21, 14.79], [-4.67, 3.09, 14.79], [-3.78, 4.65, 15.67], [-3.74, 1.61, 15.72], [-3.74, 7.69, 15.72], [-1.4, 6.26, 16.19], [-1.4, 3.04, 16.19], [-1.45, 0.0, 16.23], [-2.33, 4.65, 17.12], [-2.33, 1.56, 17.12], [-2.33, 7.74, 17.12], [-3.22, 0.0, 18.0], [-3.26, 3.04, 18.05], [-3.26, 6.26, 18.05], [-0.93, 7.69, 18.52], [-0.93, 1.61, 18.52], [-0.88, 4.65, 18.57], [-4.67, 0.0, 19.45], [-4.67, 6.21, 19.45], [-4.67, 3.09, 19.45], [-3.77, 4.64, 20.33], [-3.73, 1.61, 20.38], [-3.73, 7.72, 20.33], [-1.41, 6.25, 20.82], [-1.38, 3.03, 20.89], [-1.44, -0.0, 20.9], [-2.28, 4.63, 21.78], [-2.32, 1.54, 21.8], [-2.35, 7.73, 21.72], [-3.22, 9.28, 22.69], [-3.24, 2.97, 22.72], [-3.34, 6.23, 22.5], [-1.11, 7.62, 23.21], [-0.92, 1.58, 23.26], [-0.9, 4.74, 23.3], [-4.34, 9.19, 24.39], [-4.59, 6.14, 23.95], [-4.63, 3.06, 24.12], [-3.56, 4.63, 24.68], [-4.35, 1.61, 25.32], [-3.97, 7.39, 25.21], [-6.39, 6.35, 6.65], [-6.39, 2.95, 6.65], [-6.22, 0.0, 6.81], [-6.76, 4.65, 7.49], [-6.95, 1.57, 7.8], [-6.95, 7.73, 7.8], [-8.05, 9.3, 8.52], [-8.09, 3.0, 8.59], [-8.09, 6.3, 8.59], [-5.67, 7.72, 9.27], [-5.67, 1.58, 9.26], [-5.62, 4.65, 9.22], [-9.3, 0.0, 10.15], [-0.02, 6.2, 10.1], [-0.02, 3.1, 10.1], [-8.45, 4.65, 10.97], [-8.39, 1.61, 11.02], [-8.39, 7.69, 11.02], [-6.06, 6.25, 11.53], [-6.06, 3.05, 11.53], [-6.11, 0.0, 11.58], [-7.0, 4.65, 12.45], [-7.0, 1.56, 12.45], [-7.0, 7.74, 12.45], [-7.89, 0.0, 13.34], [-7.93, 3.04, 13.38], [-7.93, 6.26, 13.38], [-5.6, 7.69, 13.86], [-5.6, 1.61, 13.86], [-5.55, 4.65, 13.9], [0.0, 0.0, 14.79], [0.0, 6.21, 14.79], [0.0, 3.09, 14.79], [-8.45, 4.65, 15.67], [-8.41, 1.61, 15.72], [-8.41, 7.69, 15.72], [-6.07, 6.26, 16.19], [-6.07, 3.04, 16.19], [-6.12, 0.0, 16.23], [-7.0, 4.65, 17.12], [-7.0, 1.56, 17.12], [-7.0, 7.74, 17.12], [-7.89, 0.0, 18.0], [-7.93, 3.04, 18.05], [-7.93, 6.26, 18.05], [-5.6, 7.69, 18.52], [-5.6, 1.61, 18.52], [-5.55, 4.65, 18.57], [0.0, 0.0, 19.45], [0.0, 6.21, 19.45], [0.0, 3.09, 19.45], [-8.46, 4.65, 20.35], [-8.41, 1.62, 20.38], [-8.4, 7.69, 20.38], [-6.05, 6.26, 20.89], [-6.1, 3.07, 20.85], [-6.12, 0.02, 20.91], [-7.07, 4.67, 21.82], [-7.01, 1.58, 21.8], [-6.99, 7.76, 21.8], [-7.92, 0.01, 22.65], [-8.01, 3.04, 22.76], [-7.97, 6.33, 22.75], [-5.64, 7.68, 23.25], [-5.66, 1.66, 23.18], [-5.72, 4.62, 23.36], [-0.11, 9.25, 23.97], [-9.32, 6.27, 24.2], [-0.03, 3.19, 24.2], [-8.34, 4.74, 25.03], [-1.18, 2.94, 25.63], [-8.91, 7.84, 25.18], [-7.67, 4.87, 45.13], [-6.73, 7.66, 43.73], [-8.6, 6.73, 42.56], [-5.8, 5.8, 42.55], [-7.67, 4.87, 41.38], [-6.73, 7.66, 40.04], [-7.67, 4.87, 38.26], [-6.73, 7.66, 36.94], [-8.6, 6.73, 35.77], [-5.8, 5.8, 35.76], [-7.67, 4.87, 34.58], [-6.73, 7.66, 33.27], [-7.67, 4.87, 31.49], [-6.7, 7.66, 30.17], [-8.62, 6.72, 29.03], [-5.82, 5.79, 29.02], [-7.76, 4.92, 27.84], [-6.55, 7.63, 26.63], [-3.93, 6.73, 45.13], [-3.0, 0.22, 43.73], [-4.86, 8.59, 42.56], [-2.06, 7.66, 42.55], [-3.93, 6.73, 41.38], [-3.0, 0.22, 40.04], [-3.93, 6.73, 38.26], [-3.0, 0.22, 36.94], [-4.87, 8.59, 35.77], [-2.07, 7.66, 35.76], [-3.93, 6.73, 34.58], [-3.0, 0.22, 33.27], [-3.93, 6.73, 31.49], [-2.94, 0.22, 30.17], [-4.8, 8.62, 29.02], [-2.03, 7.63, 29.04], [-3.92, 6.79, 27.79], [-2.47, 0.06, 26.47], [-5.8, 1.15, 45.13], [-4.86, 3.94, 43.73], [-6.73, 3.01, 42.56], [-3.93, 2.08, 42.55], [-5.8, 1.15, 41.38], [-4.87, 3.94, 40.04], [-5.8, 1.15, 38.26], [-4.87, 3.94, 36.94], [-6.74, 3.01, 35.77], [-3.94, 2.08, 35.76], [-5.8, 1.15, 34.58], [-4.87, 3.94, 33.27], [-5.8, 1.15, 31.49], [-4.89, 3.95, 30.15], [-6.79, 2.99, 28.96], [-3.96, 2.07, 28.95], [-5.75, 1.15, 27.81], [-5.47, 3.95, 26.48], [-2.07, 3.01, 45.13], [-1.13, 5.8, 43.73], [-3.0, 4.87, 42.56], [-0.2, 3.94, 42.55], [-2.07, 3.01, 41.38], [-1.13, 5.8, 40.04], [-2.07, 3.01, 38.26], [-1.13, 5.8, 36.94], [-3.0, 4.87, 35.77], [-0.2, 3.94, 35.76], [-2.07, 3.01, 34.58], [-1.13, 5.8, 33.27], [-2.07, 3.01, 31.49], [-1.19, 5.78, 30.19], [-3.04, 4.87, 28.93], [-0.23, 3.93, 28.93], [-2.08, 2.97, 27.75], [-1.34, 5.91, 26.43], [-0.2, 8.59, 45.13], [-8.6, 2.08, 43.73], [-1.13, 1.15, 42.56], [-7.66, 0.22, 42.55], [-0.2, 8.59, 41.38], [-8.6, 2.08, 40.04], [-0.2, 8.59, 38.26], [-8.6, 2.08, 36.94], [-1.13, 1.15, 35.77], [-7.67, 0.22, 35.76], [-0.2, 8.59, 34.58], [-8.6, 2.08, 33.27], [-0.2, 8.59, 31.49], [-8.6, 2.07, 30.18], [-1.06, 1.15, 28.97], [-7.63, 0.23, 28.96], [-0.12, 8.53, 27.79], [-7.93, 1.49, 25.54]], "largest_force_eV_per_A": 0.076}, "notes_on_the_results": {"warnings": ["The joined cell has rearranged, moving an atom of O in ZnSb₂O₆ by 2.6 Å and an atom of Cl in LaOCl by 1.3 Å, and another search could end elsewhere.", "The crystals have begun to react or mix, and the values include that. These atoms have lost at least half of their shortest bonds to their own crystal, and are bonded to the other: 1 O of ZnSb₂O₆ (from Zn to La)."]}, "run_times": ["structure search with the learned potential PET-MAD and D3 (234 atoms): 513 s on 16 vCPUs (Intel Xeon).", "r²SCAN+rVV10 potentials and edges of a bulk crystal in our DFT code, 2 runs (6 to 18 atoms): 6 to 7 s each on 16 vCPUs (AMD EPYC).", "HSE06 band edges of a bulk crystal in our DFT code, 2 runs (6 to 18 atoms): 8 s each on 16 vCPUs (AMD EPYC).", "r²SCAN+rVV10 relaxation of a slab in our DFT code, 3 runs (90 to 234 atoms): 85 to 1,699 s each on 16 vCPUs (AMD EPYC, Intel Xeon).", "r²SCAN+rVV10 single point of a slab in our DFT code, 3 runs (90 to 234 atoms): 35 to 293 s each on 16 vCPUs (Intel Xeon)."]}